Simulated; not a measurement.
{"material": "Pb", "structure_type": "space group P6_3/mmc", "space_group": "P6_3/mmc (194)", "method": "Plane-wave PAW DFT, on a perfect, fully ordered crystal. r²SCAN, PBEsol and RPBE each relaxed it at 0 K within its space group, and searched its primitive cell for a lower electronic or magnetic state. Each keeps its own lattice. The main method is r²SCAN, whose lattice and moments any further method takes, with no such search. Spin–orbit coupling is left out unless it's named. The values are thermal means at 295 K over the interpolated bands' Fermi surface, of both spins. ρλ is the resistivity times the mean free path if every state has the same path, and at equal specularity and reflection a lower one usually means that walls and grain boundaries cost less. Its mean is that of the mean conductivity. The ballistic conductance is per area of the named plane. Sheets are counted in the double-zone scheme where the space group sticks bands together. These values have no lab check of their own.", "conventional_cell_by_method": {"r²SCAN": {"a_A": 3.5046, "c_A": 5.8273}, "PBEsol": {"a_A": 3.467, "c_A": 5.7391}, "RPBE": {"a_A": 3.5837, "c_A": 5.9649}}, "primitive_cell_in_r²SCAN": {"vectors_A": [[3.5046, 0.0, 0.0], [-1.7523, 3.0351, 0.0], [0.0, 0.0, 5.8273]], "fractional_sites": [["Pb", 0.3333, 0.6667, 0.25], ["Pb", 0.6667, 0.3333, 0.75]]}, "doubts": ["Some of these results are doubtful; see the notes after them."], "by_method": {"r²SCAN": {"rho_lambda_1e-16_ohm_m2": {"along a": 9.02, "along c": 7.82, "mean": 8.58}, "ballistic_conductance_1e15_S_m2": {"(0001)": 0.9, "(10-10)": 0.83, "(11-20)": 0.803, "(10-11)": 0.883, "mean over all planes": 0.874}, "area_of_both_spins_per_A2": 35.6, "mean_speed_1e5_m_s": 13.7, "states_per_eV_and_atom": 0.525}, "PBEsol": {"rho_lambda_1e-16_ohm_m2": {"along a": 8.71, "along c": 7.62, "mean": 8.31}, "ballistic_conductance_1e15_S_m2": {"(0001)": 0.928, "(10-10)": 0.859, "(11-20)": 0.831, "(10-11)": 0.912, "mean over all planes": 0.902}, "area_of_both_spins_per_A2": 36.8, "mean_speed_1e5_m_s": 13.5, "states_per_eV_and_atom": 0.53}, "RPBE": {"rho_lambda_1e-16_ohm_m2": {"along a": 9.46, "along c": 8.48, "mean": 9.11}, "ballistic_conductance_1e15_S_m2": {"(0001)": 0.834, "(10-10)": 0.789, "(11-20)": 0.765, "(10-11)": 0.832, "mean over all planes": 0.823}, "area_of_both_spins_per_A2": 33.6, "mean_speed_1e5_m_s": 12.2, "states_per_eV_and_atom": 0.61}, "r²SCAN with spin–orbit coupling": {"rho_lambda_1e-16_ohm_m2": {"along a": 9.28, "along c": 9.1, "mean": 9.22}, "ballistic_conductance_1e15_S_m2": {"(0001)": 0.774, "(10-10)": 0.79, "(11-20)": 0.766, "(10-11)": 0.831, "mean over all planes": 0.814}, "area_of_both_spins_per_A2": 33.2, "mean_speed_1e5_m_s": 11.3, "states_per_eV_and_atom": 0.67}, "LAK": {"rho_lambda_1e-16_ohm_m2": {"along a": 9.1, "along c": 7.91, "mean": 8.66}, "ballistic_conductance_1e15_S_m2": {"(0001)": 0.89, "(10-10)": 0.823, "(11-20)": 0.797, "(10-11)": 0.874, "mean over all planes": 0.866}, "area_of_both_spins_per_A2": 35.3, "mean_speed_1e5_m_s": 13.5, "states_per_eV_and_atom": 0.53}, "TASK": {"rho_lambda_1e-16_ohm_m2": {"along a": 9.1, "along c": 7.93, "mean": 8.68}, "ballistic_conductance_1e15_S_m2": {"(0001)": 0.888, "(10-10)": 0.822, "(11-20)": 0.797, "(10-11)": 0.873, "mean over all planes": 0.865}, "area_of_both_spins_per_A2": 35.2, "mean_speed_1e5_m_s": 14.5, "states_per_eV_and_atom": 0.493}, "HSE06": {"rho_lambda_1e-16_ohm_m2": {"along a": 8.95, "along c": 7.87, "mean": 8.56}, "ballistic_conductance_1e15_S_m2": {"(0001)": 0.897, "(10-10)": 0.835, "(11-20)": 0.808, "(10-11)": 0.886, "mean over all planes": 0.876}, "area_of_both_spins_per_A2": 35.7, "mean_speed_1e5_m_s": 14.8, "states_per_eV_and_atom": 0.489}}, "mean_rho_lambda": {"range_across_methods_as_percent_of_their_mean": 10.0, "over_copper's_in_the_same_functional": {"r²SCAN": 1.31, "PBEsol": 1.27, "RPBE": 1.32, "r²SCAN with spin–orbit coupling": 1.4, "LAK": 1.31, "TASK": 1.32, "HSE06": 1.3}}, "sheets_in_r²SCAN_at_0_K_with_at_least_1_percent_of_the_area": [{"copies": 1, "form": "open", "percent_of_the_area": 61.0, "mean_speed_1e5_m_s": 12.5}, {"copies": 1, "form": "closed, around holes", "percent_of_the_area": 38.0, "mean_speed_1e5_m_s": 15.7}], "percent_of_the_projected_states_within_0.1_eV_of_the_Fermi_level_in_r²SCAN": {"Pb s": 11, "Pb p": 87, "Pb d": 2}, "notes_on_the_results": {"doubts": ["In r²SCAN, PBEsol, RPBE and r²SCAN with spin–orbit coupling the program warned that its phonons hadn't converged with their meshes.", "Its lattice has imaginary harmonic phonons at 295 K in r²SCAN with spin–orbit coupling, of up to 2.7i meV. Whether the real crystal keeps this structure wasn't calculated."]}, "run_times": ["r²SCAN relaxation of the crystal, with a search for lower electronic states, in the DFT code (2 atoms): 35 s on 32 vCPUs (Intel Xeon).", "PBEsol relaxation of the crystal, with a search for lower electronic states, in the DFT code (2 atoms): 27 s on 32 vCPUs (Intel Xeon).", "RPBE relaxation of the crystal, with a search for lower electronic states, in the DFT code (2 atoms): 30 s on 32 vCPUs (Intel Xeon).", "r²SCAN Fermi surface, in the DFT code (2 atoms): 15 s on 16 vCPUs (Intel Xeon).", "PBEsol Fermi surface, in the DFT code (2 atoms): 10 s on 16 vCPUs (Intel Xeon).", "RPBE Fermi surface, in the DFT code (2 atoms): 13 s on 16 vCPUs (Intel Xeon).", "r²SCAN with spin–orbit coupling Fermi surface, in the DFT code (2 atoms): 19 s on 16 vCPUs (Intel Xeon).", "LAK Fermi surface, in the DFT code (2 atoms): 7 s on 16 vCPUs (Intel Xeon 6975P-C).", "TASK Fermi surface, in the DFT code (2 atoms): 8 s on 16 vCPUs (AMD EPYC 9755).", "HSE06 Fermi surface, in the DFT code (2 atoms): 11 s on 16 vCPUs (Intel Xeon 6975P-C)."]}